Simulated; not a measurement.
{"material": "amorphous Si₄₉Sr₄₄Ti₇ oxynitride with 14% N", "family": "silicate, aluminate and oxynitride glasses", "design": {"Al": 0, "Mg": 0, "Sr": 44, "La": 0, "Y": 0, "Sc": 0, "Ta": 0, "Ti": 7, "nitrogen": 14}, "nominal_atomic_percent": {"Si": 19.93, "Sr": 17.9, "Ti": 2.85, "O": 51.01, "N": 8.3}, "method": "One small cell of this glass, which a learned potential quenched from the melt. r²SCAN in the DFT code relaxed the atoms without spin, in a cell whose volume the potential had set, and HSE06 was run on the result. A gap lies between a cell's highest filled and lowest empty levels at Γ, so tail and defect states count. The formation energy is from the elements' crystals and O₂ and N₂ molecules, with no correction. The quench is many orders of magnitude faster than any real melt's, and the glass has no hydrogen or pores, so a deposited film may be denser or lighter. This composition may crystallise, unmix or lose nitrogen when it is really melted.", "check_against_measurements": "None of these values has been checked against measurements.", "atoms_in_the_cell": {"N": 6, "O": 41, "Si": 16, "Sr": 14, "Ti": 2}, "shows_crystalline_order": false, "formation_energy_ev_per_atom": -2.882, "r2scan_gap_ev": 2.621, "hse06_gap_ev": 3.828, "relaxation": {"converged": true, "steps": 7, "energy_change_ev": -0.144, "largest_force_left_ev_per_angstrom": 0.049}, "structure_from_the_learned_potential": {"cubic_cell_side_angstrom": 10.565, "positions_angstrom": {"N": [[1.316, 5.916, 9.561], [8.266, 1.312, 7.183], [5.461, 7.652, 6.447], [5.838, 5.623, 2.578], [8.549, 5.057, 3.314], [4.937, 8.108, 9.144]], "O": [[3.406, 5.285, 3.85], [0.056, 0.381, 8.127], [1.782, 7.959, 3.063], [10.187, 2.062, 3.631], [3.369, 9.067, 6.924], [8.596, 4.223, 5.948], [7.015, 5.669, 7.658], [3.232, 6.532, 7.601], [6.527, 3.259, 7.585], [7.189, 8.013, 3.205], [10.273, 6.316, 5.058], [5.696, 1.282, 6.109], [3.311, 8.402, 0.993], [1.356, 8.732, 8.919], [7.881, 6.686, 5.541], [2.213, 4.146, 7.533], [8.942, 9.57, 1.92], [3.763, 4.953, 9.705], [3.353, 10.145, 3.272], [3.117, 0.523, 8.858], [1.986, 0.934, 6.299], [7.848, 5.599, 0.7], [0.773, 8.852, 6.132], [9.254, 8.985, 4.419], [1.187, 3.577, 1.813], [4.524, 7.89, 3.241], [4.94, 3.17, 3.847], [10.07, 7.663, 10.454], [7.114, 0.081, 3.533], [4.459, 2.217, 0.01], [5.729, 5.142, 5.333], [8.494, 10.276, 9.527], [5.888, 7.95, 0.987], [5.855, 1.046, 8.743], [4.917, 10.301, 0.227], [9.731, 2.055, 0.897], [8.952, 3.94, 8.541], [10.063, 7.081, 7.832], [7.051, 3.288, 1.724], [1.281, 0.918, 1.939], [8.657, 9.179, 7.191]], "Si": [[4.942, 4.798, 3.874], [3.168, 8.679, 2.636], [0.49, 7.339, 9.163], [6.64, 1.576, 7.378], [4.688, 8.667, 0.075], [6.405, 6.36, 6.227], [8.988, 0.029, 8.001], [4.481, 0.897, 9.659], [4.282, 7.854, 7.645], [0.265, 2.223, 2.121], [7.4, 4.848, 2.095], [2.609, 5.328, 8.619], [5.89, 7.333, 2.501], [7.849, 4.241, 7.448], [8.857, 5.515, 4.858], [8.119, 9.413, 3.311]], "Sr": [[0.173, 10.208, 0.091], [9.842, 7.243, 2.338], [9.967, 4.391, 0.035], [7.643, 2.387, 4.195], [3.507, 1.857, 2.188], [0.857, 10.448, 4.193], [2.163, 6.748, 5.349], [0.106, 2.633, 7.059], [7.737, 7.776, 9.338], [7.527, 0.899, 0.86], [3.791, 2.787, 6.187], [2.702, 5.585, 1.271], [5.181, 9.723, 5.081], [5.891, 4.131, 10.044]], "Ti": [[9.749, 8.049, 6.184], [1.923, 10.148, 7.569]]}}, "structure_relaxed_by_dft": {"cubic_cell_side_angstrom": 10.565, "positions_angstrom": {"N": [[1.322, 5.905, 9.573], [8.293, 1.311, 7.177], [5.457, 7.668, 6.477], [5.836, 5.61, 2.599], [8.542, 5.014, 3.333], [4.887, 8.118, 9.154]], "O": [[3.383, 5.263, 3.853], [0.074, 0.376, 8.124], [1.756, 7.942, 3.062], [10.147, 2.042, 3.582], [3.346, 9.054, 6.906], [8.604, 4.241, 5.971], [7.0, 5.66, 7.654], [3.22, 6.523, 7.598], [6.519, 3.244, 7.562], [7.141, 8.04, 3.222], [10.239, 6.338, 5.058], [5.712, 1.267, 6.099], [3.294, 8.438, 1.021], [1.376, 8.717, 8.884], [7.82, 6.68, 5.51], [2.212, 4.134, 7.54], [8.911, 9.537, 1.876], [3.762, 4.927, 9.702], [3.341, 10.114, 3.321], [3.16, 0.515, 8.829], [1.975, 0.936, 6.291], [7.88, 5.679, 0.76], [0.748, 8.88, 6.152], [9.232, 9.016, 4.392], [1.121, 3.636, 1.811], [4.488, 7.851, 3.254], [4.958, 3.168, 3.822], [10.091, 7.662, 10.457], [7.125, 0.117, 3.484], [4.486, 2.216, 10.536], [5.659, 5.132, 5.362], [8.513, 10.262, 9.522], [5.858, 7.954, 1.003], [5.889, 1.013, 8.722], [4.913, 10.31, 0.236], [9.777, 2.042, 0.863], [8.907, 3.946, 8.572], [10.079, 7.101, 7.836], [7.093, 3.316, 1.674], [1.334, 0.968, 1.963], [8.664, 9.196, 7.187]], "Si": [[4.916, 4.788, 3.882], [3.146, 8.66, 2.66], [0.507, 7.336, 9.172], [6.662, 1.562, 7.363], [4.663, 8.672, 0.089], [6.369, 6.354, 6.232], [9.011, 0.034, 8.006], [4.518, 0.886, 9.639], [4.255, 7.849, 7.65], [0.28, 2.235, 2.104], [7.401, 4.863, 2.1], [2.61, 5.319, 8.622], [5.863, 7.33, 2.512], [7.838, 4.243, 7.456], [8.831, 5.53, 4.867], [8.109, 9.426, 3.279]], "Sr": [[0.211, 10.202, 0.103], [9.829, 7.229, 2.323], [9.956, 4.405, 0.046], [7.71, 2.397, 4.207], [3.606, 1.749, 2.163], [0.826, 10.478, 4.192], [2.151, 6.713, 5.344], [0.135, 2.652, 7.127], [7.76, 7.818, 9.353], [7.586, 0.937, 0.839], [3.827, 2.797, 6.227], [2.673, 5.522, 1.268], [5.238, 9.71, 5.068], [5.903, 4.147, 10.018]], "Ti": [[9.756, 8.067, 6.216], [1.951, 10.145, 7.564]]}}, "run_times": ["a learned potential's quench at 7 K/ps in LAMMPS, 4 melts to a run, 4 runs (396 to 403 atoms): 2,949 to 2,991 s each on 4 vCPUs (AMD EPYC).", "a learned potential's quench of 6 small cells in LAMMPS (79 atoms): 155 s on 4 vCPUs (AMD EPYC).", "r²SCAN relaxation, 6 runs (76 to 81 atoms): 39 to 155 s each on 16 vCPUs (Intel Xeon).", "r²SCAN single point, 6 runs (76 to 81 atoms): 8 to 18 s each on 16 vCPUs (Intel Xeon).", "HSE06 single point, 6 runs (76 to 81 atoms): 21 to 33 s each on 16 vCPUs (Intel Xeon)."]}